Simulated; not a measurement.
{"material": "F-43m TiPtGe(110) on P-43n Ag₃PO₄(110)", "family": "junctions of semiconductors and insulators", "design": {"substrate": "Ag3PO4", "film": "TiPtGe", "fit": 1}, "method": "One abrupt interface between two stoichiometric slabs in vacuum, at 0 K, with the film strained to the substrate. Indices are on the axes of each space group's standard setting. Each crystal was relaxed beforehand in r²SCAN+rVV10 in VASP. The learned potential PET-MAD ranked its faces and endings, and with D3 chose the arrangement, and but for magnetic metals and some other magnets set the film's thinning and inner displacements and each slab's far face, which DFT holds as they are. r²SCAN+rVV10 in our DFT code (PAW, 480 eV, dipole correction) relaxed up to 6 Å on each side of the interface, and the same atoms of each slab alone, for up to three pairs of endings. The values are those of the pair with the highest work of separation less the cost of its two cuts, which is the potential's less what the bare slabs gain in DFT. Band edges are those of the unstrained bulk crystals in HSE06, plus any spin–orbit shift from r²SCAN in VASP, lined up by the atoms' potentials in each slab's middle, and followed to the interface along any field there.", "check_against_measurements": {"summary": "The valence offsets were compared with published measurements on 103 pairs, whatever face was measured, and the conduction offsets on 40, many of them derived from measured gaps. They were 0.91 and 0.93 eV off (root mean square). Half of the valence offsets were within 0.38 eV, but 19 missed by over 1 eV, and the worst by 3.9 eV. Sorted afterwards, those with a face that is said to be made neutral by a partly filled plane, or with a warning of a field, did no better than predicting no change, and those with a gap of over 6 eV were about 1.2 eV off. The work and the dipole are unchecked. About a fifth of the library was added after this comparison: most of its magnets, ordered alloys and semimetals, every crystal of over 24 atoms, and those with Pr, Nd or a noble gas.", "properties": {"valence offset": {"bar": "missed, with a mean error in a change of 0.92 eV, against a bar of 0.35 and 1.76 for predicting no change", "least_change_taken_as_resolved": "0.95 eV"}, "conduction offset": {"bar": "missed, with a mean error in a change of 0.70 eV, against a bar of 0.35 and 1.42 for predicting no change", "least_change_taken_as_resolved": "0.95 eV"}}}, "known_limit": "Our DFT code often warns that a k-mesh, which is shifted off Γ, lacks the crystal's symmetry. For 107 bulk crystals with that warning, the HSE06 gaps were within 0.1 eV of VASP's. Its effect on the slabs is untested.", "warnings": ["Nothing tests how far the two crystals would react in time, or whether this interface could be grown. Other faces, endings or oxygen contents can give very different values."], "caution": "Some of these results are doubtful; see the notes after them.", "substrate": {"formula": "Ag3PO4", "space_group": "P-43n", "lattice_lengths_A": [5.982, 5.982, 5.982], "face": "(110)", "cells_in_the_ending": 1, "outer_planes_before_relaxing": "Ag, Ag₂O₂ at 1.0 Å, P₂O₄ at 2.1 Å (the cut goes through a plane of Ag₂, and leaves it partly filled, with Ag)", "on_the_relaxed_bare_face": "each element's outermost atom lies at a depth of 0.0 Å for Ag, 0.2 Å for O and 1.3 Å for P", "hse06_gap_eV": 1.77, "r2scan_rvv10_gap_without_spin_orbit_coupling_eV": 0.56, "spin_orbit_coupling_included": true, "bare_ionisation_energy_eV": 6.36, "bare_electron_affinity_eV": 4.59}, "film": {"formula": "TiPtGe", "space_group": "F-43m", "lattice_lengths_A": [5.937, 5.937, 5.937], "face": "(110)", "cells_in_the_ending": 1, "outer_planes_before_relaxing": "TiPtGe, TiPtGe at 2.1 Å", "on_the_relaxed_bare_face": "each element's outermost atom lies at a depth of 0.0 Å for Ge, 0.1 Å for Ti and 0.2 Å for Pt", "note": "The lattice lengths are the unstrained crystal's, and the bare levels the strained film's.", "hse06_gap_eV": 1.5, "r2scan_rvv10_gap_without_spin_orbit_coupling_eV": 1.1, "spin_orbit_coupling_included": true, "bare_ionisation_energy_eV": 4.78, "bare_electron_affinity_eV": 3.28}, "fit": "2 cells of TiPtGe(110) on 1 of Ag₃PO₄(110), with [001] along [001], in 50.6 Å² and 162 atoms; the film is strained by +0.8% and +0.8% in the plane and −0.7% along its normal", "values": {"valence_offset_eV": 1.18, "conduction_offset_eV": 0.92, "work_of_separation_J_per_m2": 2.47, "shortest_distance_across_A": 1.87, "interface_dipole_eV": -0.4, "alignment": "staggered (type II), with the lower conduction edge in Ag₃PO₄ and the higher valence edge in TiPtGe"}, "standard_errors": {}, "definitions": {"valence_offset_eV": "The film's valence edge less the substrate's.", "conduction_offset_eV": "The film's conduction edge less the substrate's.", "work_of_separation_J_per_m2": "The energy to part the interface into two relaxed slabs, with the film still strained.", "shortest_distance_across_A": "The shortest distance between an atom of the substrate and one of the film.", "interface_dipole_eV": "How far joining raises the film's levels against the substrate's, from where a common vacuum level puts them."}, "search": ["the learned potential PET-MAD, with D3's dispersion, relaxed 32 placings, and has a work of separation of 2.54 J/m² for this one", "Ag₃PO₄ ends, before relaxing and in one cell of its face, in Ag, Ag₂O₂ at 1.0 Å, P₂O₄ at 2.1 Å (the cut goes through a plane of Ag₂, and leaves it partly filled, with Ag)", "TiPtGe ends, before relaxing and in one cell of its face, in TiPtGe, TiPtGe at 2.1 Å"], "other_endings": [], "bonding": "shortest distance across 1.87 Å (Ti–O, the film's atom first); contacts within 1.17 times their covalent radii and 0.7 Å of both atoms' shortest: Ti–O 4.0 per nm² at 1.87–1.88 Å, Ge–Ag 5.9 per nm² at 2.51–2.82 Å, Pt–Ag 5.9 per nm² at 2.73–3.16 Å", "structure": {"cell_A": [[5.982, 0.0, 0.0], [0.0, 8.46, 0.0], [0.0, 0.0, 60.48]], "symbols": "Ag O O Ag Ag P P O O O O Ag Ag O O Ag Ag O O Ag Ag P P O O O O Ag Ag O O Ag Ag O O Ag Ag P P O O O O Ag Ag O O Ag Ag O O Ag Ag P P O O O O Ag Ag O O Ag Ag O O Ag Ag P P O O O O Ag Ag O O Ag Ag O O Ag Ag P P O O O O Ag Ag O O Ag Ti Pt Ge Ti Pt Ge Ti Pt Ge Ti Pt Ge Ti Pt Ge Ti Pt Ge Ti Pt Ge Ti Pt Ge Ti Pt Ge Ti Pt Ge Ti Pt Ge Ti Pt Ge Ti Pt Ge Ti Pt Ge Ti Pt Ge Ti Pt Ge Ti Pt Ge Ti Pt Ge Ti Pt Ge Ti Pt Ge Ti Pt Ge Ti Pt Ge", "substrate_atoms": 96, "positions_from_the_learned_potential_A": [[5.54, 6.86, 6.83], [4.98, 4.51, 7.11], [1.56, 8.36, 7.04], [5.74, 1.02, 7.6], [3.03, 3.54, 7.49], [5.96, 4.26, 8.28], [2.69, 8.44, 8.08], [3.57, 7.17, 8.05], [3.6, 1.22, 7.83], [0.92, 3.06, 8.01], [0.85, 5.51, 8.53], [3.13, 5.5, 9.48], [5.92, 7.22, 9.6], [5.11, 3.98, 9.57], [2.06, 0.13, 9.51], [4.88, 1.98, 10.31], [1.93, 2.2, 10.29], [5.07, 8.46, 11.26], [2.11, 4.24, 11.24], [5.95, 5.13, 11.52], [2.92, 7.51, 11.45], [0.0, 0.0, 12.52], [2.99, 4.23, 12.52], [3.88, 2.97, 12.52], [3.88, 5.49, 12.52], [0.89, 7.2, 12.52], [0.89, 1.26, 12.52], [2.99, 1.06, 13.58], [0.0, 3.17, 13.58], [5.09, 0.0, 13.79], [2.1, 4.23, 13.79], [4.49, 6.34, 14.64], [1.5, 6.34, 14.64], [5.09, 4.23, 15.49], [2.1, 0.0, 15.49], [0.0, 1.06, 15.69], [2.99, 3.17, 15.69], [0.0, 4.23, 16.75], [2.99, 0.0, 16.75], [3.88, 7.2, 16.75], [3.88, 1.26, 16.75], [0.89, 2.97, 16.75], [0.89, 5.49, 16.75], [2.99, 5.29, 17.81], [0.0, 7.4, 17.81], [5.09, 4.23, 18.02], [2.1, 0.0, 18.02], [4.49, 2.11, 18.87], [1.5, 2.11, 18.87], [5.09, 0.0, 19.72], [2.1, 4.23, 19.72], [0.0, 5.29, 19.92], [2.99, 7.4, 19.92], [0.0, 0.0, 20.98], [2.99, 4.23, 20.98], [3.88, 2.97, 20.98], [3.88, 5.49, 20.98], [0.89, 7.2, 20.98], [0.89, 1.26, 20.98], [2.99, 1.06, 22.04], [0.0, 3.17, 22.04], [5.09, 0.0, 22.24], [2.1, 4.23, 22.24], [4.49, 6.34, 23.1], [1.5, 6.34, 23.1], [5.09, 4.23, 23.95], [2.1, 0.0, 23.95], [0.0, 1.06, 24.15], [2.99, 3.17, 24.15], [0.0, 4.23, 25.21], [2.99, 0.0, 25.21], [3.88, 7.2, 25.21], [3.88, 1.26, 25.21], [0.89, 2.97, 25.21], [0.89, 5.49, 25.21], [2.95, 5.17, 26.26], [5.88, 7.51, 26.3], [5.04, 4.18, 26.46], [2.08, 0.01, 26.46], [4.9, 1.96, 27.26], [1.95, 2.35, 27.24], [5.3, 0.68, 29.11], [1.05, 3.96, 28.87], [5.17, 5.45, 28.56], [3.53, 7.79, 28.16], [0.65, 8.37, 29.35], [2.35, 4.23, 29.65], [3.38, 3.14, 29.39], [2.96, 5.59, 29.28], [0.7, 7.12, 28.48], [1.85, 0.83, 29.15], [3.24, 1.35, 30.95], [5.66, 2.78, 30.37], [0.73, 7.91, 30.85], [1.97, 4.29, 31.19], [3.35, 6.9, 31.03], [0.61, 8.32, 53.57], [5.12, 1.97, 53.5], [3.68, 8.31, 53.65], [3.62, 1.96, 51.57], [2.13, 8.31, 51.54], [0.68, 1.96, 51.53], [0.65, 8.31, 49.46], [5.14, 1.96, 49.48], [3.66, 8.3, 49.47], [3.63, 1.96, 47.39], [2.15, 8.3, 47.4], [0.66, 1.96, 47.4], [0.64, 8.3, 45.31], [5.14, 1.96, 45.31], [3.65, 8.3, 45.31], [3.63, 1.96, 43.22], [2.15, 8.3, 43.22], [0.66, 1.96, 43.22], [0.64, 8.3, 41.14], [5.14, 1.96, 41.14], [3.65, 8.3, 41.14], [3.63, 1.96, 39.05], [2.15, 8.3, 39.05], [0.66, 1.96, 39.05], [0.64, 8.31, 36.98], [5.14, 1.96, 36.98], [3.65, 8.3, 37.01], [3.62, 1.93, 34.94], [2.12, 8.31, 34.9], [0.69, 1.98, 34.91], [0.6, 8.32, 32.66], [5.22, 2.0, 32.89], [3.78, 8.37, 32.99], [0.61, 4.09, 53.57], [5.12, 6.2, 53.5], [3.68, 4.08, 53.65], [3.62, 6.19, 51.57], [2.13, 4.08, 51.54], [0.68, 6.19, 51.53], [0.65, 4.08, 49.46], [5.14, 6.19, 49.48], [3.66, 4.07, 49.47], [3.63, 6.19, 47.39], [2.15, 4.07, 47.4], [0.66, 6.19, 47.4], [0.64, 4.07, 45.31], [5.14, 6.19, 45.31], [3.65, 4.07, 45.31], [3.63, 6.19, 43.22], [2.15, 4.07, 43.22], [0.66, 6.19, 43.22], [0.64, 4.07, 41.14], [5.14, 6.19, 41.14], [3.65, 4.07, 41.14], [3.63, 6.19, 39.05], [2.15, 4.07, 39.05], [0.66, 6.19, 39.05], [0.66, 4.07, 36.96], [5.15, 6.19, 36.98], [3.66, 4.08, 36.98], [3.62, 6.24, 34.94], [2.17, 4.09, 34.85], [0.7, 6.19, 34.92], [0.76, 4.12, 32.66], [5.15, 6.19, 32.98], [3.98, 4.07, 33.14]], "relaxed_positions_A": [[5.54, 6.86, 6.83], [4.98, 4.51, 7.11], [1.56, 8.36, 7.04], [5.74, 1.02, 7.6], [3.03, 3.54, 7.49], [5.96, 4.26, 8.28], [2.69, 8.44, 8.08], [3.57, 7.17, 8.05], [3.6, 1.22, 7.83], [0.92, 3.06, 8.01], [0.85, 5.51, 8.53], [3.13, 5.5, 9.48], [5.92, 7.22, 9.6], [5.11, 3.98, 9.57], [2.06, 0.13, 9.51], [4.88, 1.98, 10.31], [1.93, 2.2, 10.29], [5.07, 8.46, 11.26], [2.11, 4.24, 11.24], [5.95, 5.13, 11.52], [2.92, 7.51, 11.45], [0.0, 0.0, 12.52], [2.99, 4.23, 12.52], [3.88, 2.97, 12.52], [3.88, 5.49, 12.52], [0.89, 7.2, 12.52], [0.89, 1.26, 12.52], [2.99, 1.06, 13.58], [0.0, 3.17, 13.58], [5.09, 0.0, 13.79], [2.1, 4.23, 13.79], [4.49, 6.34, 14.64], [1.5, 6.34, 14.64], [5.09, 4.23, 15.49], [2.1, 0.0, 15.49], [0.0, 1.06, 15.69], [2.99, 3.17, 15.69], [0.0, 4.23, 16.75], [2.99, 0.0, 16.75], [3.88, 7.2, 16.75], [3.88, 1.26, 16.75], [0.89, 2.97, 16.75], [0.89, 5.49, 16.75], [2.99, 5.29, 17.81], [0.0, 7.4, 17.81], [5.09, 4.23, 18.02], [2.1, 0.0, 18.02], [4.49, 2.11, 18.87], [1.5, 2.11, 18.87], [5.09, 0.0, 19.72], [2.1, 4.23, 19.72], [0.0, 5.29, 19.92], [2.99, 7.4, 19.92], [0.0, 0.0, 20.98], [2.99, 4.23, 20.98], [3.88, 2.97, 20.98], [3.88, 5.49, 20.98], [0.89, 7.2, 20.98], [0.89, 1.26, 20.98], [2.99, 1.06, 22.04], [0.0, 3.17, 22.04], [5.09, 0.0, 22.24], [2.1, 4.23, 22.24], [4.49, 6.34, 23.1], [1.5, 6.34, 23.1], [5.09, 4.23, 23.95], [2.1, 0.0, 23.95], [0.0, 1.06, 24.15], [2.99, 3.17, 24.15], [0.0, 4.23, 25.21], [2.99, 0.0, 25.21], [3.88, 7.2, 25.21], [3.88, 1.26, 25.21], [0.89, 2.97, 25.21], [0.89, 5.49, 25.21], [2.94, 5.17, 26.27], [5.87, 7.54, 26.26], [5.04, 4.2, 26.45], [2.08, -0.02, 26.45], [4.74, 2.02, 27.33], [1.74, 2.3, 27.25], [5.07, 0.77, 29.22], [0.84, 3.97, 28.84], [5.04, 5.5, 28.62], [3.35, 7.86, 28.3], [0.42, 8.45, 29.38], [2.17, 4.24, 29.53], [3.19, 3.14, 29.23], [2.78, 5.61, 29.14], [0.46, 7.23, 28.46], [1.6, 0.92, 29.14], [3.11, 1.21, 30.94], [5.19, 3.14, 30.47], [0.55, 7.91, 30.84], [1.9, 4.32, 31.09], [3.34, 6.77, 31.03], [0.82, 8.31, 53.54], [5.34, 1.96, 53.47], [3.9, 8.31, 53.62], [3.83, 1.96, 51.54], [2.35, 8.3, 51.5], [0.9, 1.96, 51.49], [0.86, 8.3, 49.43], [5.36, 1.95, 49.45], [3.88, 8.3, 49.43], [3.85, 1.95, 47.36], [2.36, 8.3, 47.36], [0.88, 1.95, 47.36], [0.86, 8.3, 45.28], [5.35, 1.95, 45.28], [3.87, 8.3, 45.28], [3.85, 1.95, 43.19], [2.36, 8.3, 43.19], [0.88, 1.95, 43.19], [0.86, 8.3, 41.11], [5.35, 1.95, 41.11], [3.87, 8.3, 41.11], [3.85, 1.95, 39.02], [2.36, 8.3, 39.02], [0.88, 1.95, 39.02], [0.85, 8.29, 36.95], [5.36, 1.96, 36.95], [3.88, 8.29, 36.96], [3.84, 1.94, 34.88], [2.37, 8.29, 34.91], [0.93, 1.94, 34.9], [0.89, 8.34, 32.64], [5.47, 1.95, 32.91], [3.93, 8.34, 32.92], [0.82, 4.08, 53.54], [5.34, 6.19, 53.47], [3.9, 4.08, 53.62], [3.83, 6.19, 51.54], [2.35, 4.07, 51.5], [0.9, 6.19, 51.49], [0.86, 4.07, 49.43], [5.36, 6.18, 49.45], [3.88, 4.07, 49.43], [3.85, 6.18, 47.36], [2.36, 4.07, 47.36], [0.88, 6.18, 47.36], [0.86, 4.07, 45.28], [5.35, 6.18, 45.28], [3.87, 4.07, 45.28], [3.85, 6.18, 43.19], [2.36, 4.07, 43.19], [0.88, 6.18, 43.19], [0.86, 4.07, 41.11], [5.35, 6.18, 41.11], [3.87, 4.07, 41.11], [3.85, 6.18, 39.02], [2.36, 4.07, 39.02], [0.88, 6.18, 39.02], [0.87, 4.07, 36.91], [5.36, 6.17, 36.93], [3.87, 4.07, 36.94], [3.85, 6.19, 34.84], [2.38, 4.06, 34.81], [0.94, 6.2, 34.86], [0.92, 4.07, 32.67], [5.39, 6.19, 32.91], [4.13, 4.04, 32.92]], "largest_force_eV_per_A": 0.07}, "notes_on_the_results": {"warnings": ["Ag₃PO₄'s bare levels, and so the dipole, are those of its partly filled plane, and may be far from a real surface's. So may the line-up, where the crystals hardly bond.", "Alone, the slab of TiPtGe has states deep in its gap, as a face that isn't fully reconstructed does. Its bare levels, the dipole and the work may therefore be far from a real surface's, and so may the line-up where the crystals hardly bond.", "The joined cell has rearranged, moving an atom of Ag in Ag₃PO₄ by 2.0 Å, and another search could end elsewhere.", "Alone, the slab of Ag₃PO₄ has rearranged, moving an atom of Ag by 1.4 Å. Its bare levels are that slab's, and the work is measured against it."]}, "run_times": ["structure search with the learned potential PET-MAD and D3 (162 atoms): 631 s on 16 vCPUs (AMD EPYC).", "r²SCAN+rVV10 potentials and edges of a bulk crystal in our DFT code, 2 runs (3 to 16 atoms): 5 to 12 s each on 16 vCPUs (AMD EPYC, Intel Xeon).", "HSE06 band edges of a bulk crystal in our DFT code, 2 runs (3 to 16 atoms): 8 to 15 s each on 16 vCPUs (AMD EPYC).", "r²SCAN+rVV10 relaxation of a slab in our DFT code, 3 runs (66 to 162 atoms): 136 to 1,305 s each on 16 vCPUs (Intel Xeon).", "r²SCAN+rVV10 single point of a slab in our DFT code, 3 runs (66 to 162 atoms): 90 to 364 s each on 16 vCPUs (Intel Xeon)."]}